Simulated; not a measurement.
{"series": "Diffusion of Cl along the Σ9 (221)[1-10] symmetric tilt boundary of metals", "what_changes": "the host", "about": "These values are gathered from the members' own records, and the series may have further members that aren't given here. A pair of members is compared in the methods that have both. The methods disagree on it if two put it in opposite orders, each by more than any stated margin, and it's otherwise too close to tell if one is within that margin. Signs are counted likewise. A percentage is null where the mean size is within the margin. Agreement between methods doesn't show that they're right.", "quantities": [{"quantity": "activation energy in the easiest direction, in eV", "methods_and_checks": ["r²SCAN forms and saddles in the DFT code, from a learned potential's search, with the other methods as single points on those structures, scaled to their own lattices. They're at 0 K, with one defect in a small periodic cell. Each activation energy counts from the lowest state in its own cell, so a boundary that binds the mover can have a higher one than the crystal and still carry more. H, B, C, N and O were made to travel only as interstitials. This sort missed its lab check, of activation energies in metals. Differences between guests in one metal were off by 0.41 eV, or 148% of their measured size. Differences between metals' self-diffusion were off by 0.50 eV, or 54% of their measured size. Most guests' measurements are of the triple product, which includes segregation, and were compared with the route's top over the guest in the perfect crystal. The median of three of our higher-energy boundaries stood for a polycrystal. Each was taken in its easiest direction, though a real polycrystal needs the harder ones too."], "members": [{"member": "Cu (fcc)", "r²SCAN": 0.64, "PBEsol": 0.63, "RPBE": 0.57}, {"member": "Mo (bcc)", "r²SCAN": 1.94, "PBEsol": 1.95, "RPBE": 1.83}, {"member": "Rh (fcc)", "r²SCAN": 1.24, "PBEsol": 1.13, "RPBE": 1.15}, {"member": "Ir (fcc)", "r²SCAN": 2.3, "PBEsol": 2.15, "RPBE": 2.15}], "agreement": {"margin": 0.05, "all methods": {"on_each_member's_sign": {"agree": 4, "disagree": 0}, "on_each_pair's_order": {"agree": 6, "disagree": 0}}, "PBEsol against r²SCAN": {"on_each_member's_sign": {"agree": 4, "disagree": 0}, "on_each_pair's_order": {"agree": 6, "disagree": 0}, "mean_difference": -0.065, "mean_absolute_difference_as_percent_of_the_mean_size": 4.6, "mean_absolute_difference_in_changes_between_members_as_percent_of_their_mean_size": 10.2}, "RPBE against r²SCAN": {"on_each_member's_sign": {"agree": 4, "disagree": 0}, "on_each_pair's_order": {"agree": 6, "disagree": 0}, "mean_difference": -0.105, "mean_absolute_difference_as_percent_of_the_mean_size": 6.9, "mean_absolute_difference_in_changes_between_members_as_percent_of_their_mean_size": 4.6}}}, {"quantity": "segregation energy of the lowest state, in eV (negative where it's bound)", "methods_and_checks": ["r²SCAN forms and saddles in the DFT code, from a learned potential's search, with the other methods as single points on those structures, scaled to their own lattices. They're at 0 K, with one defect in a small periodic cell. Each activation energy counts from the lowest state in its own cell, so a boundary that binds the mover can have a higher one than the crystal and still carry more. H, B, C, N and O were made to travel only as interstitials. This sort missed its lab check, of activation energies in metals. Differences between guests in one metal were off by 0.41 eV, or 148% of their measured size. Differences between metals' self-diffusion were off by 0.50 eV, or 54% of their measured size. Most guests' measurements are of the triple product, which includes segregation, and were compared with the route's top over the guest in the perfect crystal. The median of three of our higher-energy boundaries stood for a polycrystal. Each was taken in its easiest direction, though a real polycrystal needs the harder ones too."], "members": [{"member": "Cu (fcc)", "r²SCAN": -0.78, "PBEsol": -0.69, "RPBE": -0.69}, {"member": "Mo (bcc)", "r²SCAN": -2.41, "PBEsol": -2.07, "RPBE": -2.11}, {"member": "Rh (fcc)", "r²SCAN": -1.22, "PBEsol": -1.2, "RPBE": -1.11}, {"member": "Ir (fcc)", "r²SCAN": -1.66, "PBEsol": -1.8, "RPBE": -1.6}], "agreement": {"margin": 0.05, "all methods": {"on_each_member's_sign": {"agree": 4, "disagree": 0}, "on_each_pair's_order": {"agree": 6, "disagree": 0}}, "PBEsol against r²SCAN": {"on_each_member's_sign": {"agree": 4, "disagree": 0}, "on_each_pair's_order": {"agree": 6, "disagree": 0}, "mean_difference": 0.0775, "mean_absolute_difference_as_percent_of_the_mean_size": 9.7, "mean_absolute_difference_in_changes_between_members_as_percent_of_their_mean_size": 28.3}, "RPBE against r²SCAN": {"on_each_member's_sign": {"agree": 4, "disagree": 0}, "on_each_pair's_order": {"agree": 6, "disagree": 0}, "mean_difference": 0.14, "mean_absolute_difference_as_percent_of_the_mean_size": 9.2, "mean_absolute_difference_in_changes_between_members_as_percent_of_their_mean_size": 13.9}}}, {"quantity": "activation energy in the easiest direction less the perfect crystal's, in eV", "methods_and_checks": ["r²SCAN forms and saddles in the DFT code, from a learned potential's search, with the other methods as single points on those structures, scaled to their own lattices. They're at 0 K, with one defect in a small periodic cell. Each activation energy counts from the lowest state in its own cell, so a boundary that binds the mover can have a higher one than the crystal and still carry more. H, B, C, N and O were made to travel only as interstitials. This sort missed its lab check, of activation energies in metals. Differences between guests in one metal were off by 0.41 eV, or 148% of their measured size. Differences between metals' self-diffusion were off by 0.50 eV, or 54% of their measured size. Most guests' measurements are of the triple product, which includes segregation, and were compared with the route's top over the guest in the perfect crystal. The median of three of our higher-energy boundaries stood for a polycrystal. Each was taken in its easiest direction, though a real polycrystal needs the harder ones too."], "members": [{"member": "Cu (fcc)", "r²SCAN": -0.8, "PBEsol": -0.96, "RPBE": -0.67}, {"member": "Mo (bcc)", "r²SCAN": -1.13, "PBEsol": -1.22, "RPBE": -1.17}, {"member": "Rh (fcc)", "r²SCAN": -1.5, "PBEsol": -2.05, "RPBE": -1.45}, {"member": "Ir (fcc)", "r²SCAN": -0.89, "PBEsol": -1.32, "RPBE": -0.83}], "agreement": {"margin": 0.05, "all methods": {"on_each_member's_sign": {"agree": 4, "disagree": 0}, "on_each_pair's_order": {"agree": 5, "disagree": 1}}, "PBEsol against r²SCAN": {"on_each_member's_sign": {"agree": 4, "disagree": 0}, "on_each_pair's_order": {"agree": 5, "disagree": 1}, "mean_difference": -0.307, "mean_absolute_difference_as_percent_of_the_mean_size": 28.5, "mean_absolute_difference_in_changes_between_members_as_percent_of_their_mean_size": 70.5}, "RPBE against r²SCAN": {"on_each_member's_sign": {"agree": 4, "disagree": 0}, "on_each_pair's_order": {"agree": 6, "disagree": 0}, "mean_difference": 0.05, "mean_absolute_difference_as_percent_of_the_mean_size": 6.5, "mean_absolute_difference_in_changes_between_members_as_percent_of_their_mean_size": 22.2}}}, {"quantity": "activation energy of that mover's dilute flux in the easiest direction less the perfect crystal's, in eV (with the segregation energy counted)", "methods_and_checks": ["r²SCAN forms and saddles in the DFT code, from a learned potential's search, with the other methods as single points on those structures, scaled to their own lattices. They're at 0 K, with one defect in a small periodic cell. Each activation energy counts from the lowest state in its own cell, so a boundary that binds the mover can have a higher one than the crystal and still carry more. H, B, C, N and O were made to travel only as interstitials. This sort missed its lab check, of activation energies in metals. Differences between guests in one metal were off by 0.41 eV, or 148% of their measured size. Differences between metals' self-diffusion were off by 0.50 eV, or 54% of their measured size. Most guests' measurements are of the triple product, which includes segregation, and were compared with the route's top over the guest in the perfect crystal. The median of three of our higher-energy boundaries stood for a polycrystal. Each was taken in its easiest direction, though a real polycrystal needs the harder ones too."], "members": [{"member": "Cu (fcc)", "r²SCAN": -1.58, "PBEsol": -1.66, "RPBE": -1.36}, {"member": "Mo (bcc)", "r²SCAN": -3.54, "PBEsol": -3.28, "RPBE": -3.28}, {"member": "Rh (fcc)", "r²SCAN": -2.72, "PBEsol": -3.25, "RPBE": -2.56}, {"member": "Ir (fcc)", "r²SCAN": -2.55, "PBEsol": -3.11, "RPBE": -2.43}], "agreement": {"margin": 0.05, "all methods": {"on_each_member's_sign": {"agree": 4, "disagree": 0}, "on_each_pair's_order": {"agree": 5, "disagree": 0, "too_close_to_tell": 1}}, "PBEsol against r²SCAN": {"on_each_member's_sign": {"agree": 4, "disagree": 0}, "on_each_pair's_order": {"agree": 5, "disagree": 0, "too_close_to_tell": 1}, "mean_difference": -0.227, "mean_absolute_difference_as_percent_of_the_mean_size": 13.8, "mean_absolute_difference_in_changes_between_members_as_percent_of_their_mean_size": 48.1}, "RPBE against r²SCAN": {"on_each_member's_sign": {"agree": 4, "disagree": 0}, "on_each_pair's_order": {"agree": 6, "disagree": 0}, "mean_difference": 0.19, "mean_absolute_difference_as_percent_of_the_mean_size": 7.3, "mean_absolute_difference_in_changes_between_members_as_percent_of_their_mean_size": 7.9}}}]}